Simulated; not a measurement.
{"formula": "Sr2Mn12P7", "space_group": "P-6", "property": "plasma frequency and Fermi velocity", "method": {"name": "r²SCAN", "program": "The DFT code and BoltzTraP2 26.3.1", "known_error": "In our tests on 28 metals, its plasma frequencies missed the measured ones by 13% in the median and were mostly too high, most of all in the magnets Fe and FeSn, at 1.7 and 2.6 times the measured."}, "notes": ["BoltzTraP2 interpolated the bands from 234 irreducible k-points. The sums over the Fermi surface are at 300 K, without spin–orbit coupling. The plasma frequency is Drude's, unscreened. All electrons are taken to have one mean free path λ, which isn't calculated. Correlations that make electrons heavier are left out.", "These are the figures of the magnetic order that is given, and can change much with that order.", "The remaining notes are on the crystal's structure and ground state.", "r²SCAN can give a metal moments that are too large, or that the real one lacks, and can choose the wrong order.", "r²SCAN's large moments on Mn made several metals' volumes over 5% too large in our tests."], "values": {"plasma_frequency_eV": 1.01, "rms_fermi_velocity_1e5_m_per_s": 1.03, "resistivity_times_mean_free_path_1e-16_ohm_m2": 55.8, "lowest_plasma_frequency_eV": 0.95, "highest_plasma_frequency_eV": 1.12, "resistivity_times_mean_free_path_along_best_axis_1e-16_ohm_m2": 49.8, "resistivity_times_mean_free_path_along_worst_axis_1e-16_ohm_m2": 59.3, "spin_polarisation_of_current_percent": -16}, "structure": {"cell": {"a": 9.706, "c": 3.903}, "sites": [["Sr", "1a", 0, 0, 0], ["Sr", "1d", "1/3", "2/3", 0.5], ["Mn", "3j", 0.0887, 0.3812, 0], ["Mn", "3j", 0.3899, 0.214, 0], ["Mn", "3k", 0.0503, 0.7638, 0.5], ["Mn", "3k", 0.5443, 0.1088, 0.5], ["P", "1e", "2/3", "1/3", 0], ["P", "3j", 0.0779, 0.6312, 0], ["P", "3k", 0.2603, 0.0445, 0.5]], "relaxed_in": "r²SCAN", "starting_structure": "a guess, made by putting other elements into a known structure and scaling its cell"}, "ground_state": {"method": "r²SCAN", "program": "dft", "energy_above_hull_meV_per_atom": 70, "magnetic_order": "ferrimagnetic"}, "notes_on_the_results": {"notes": ["The plasma frequency is 0.95 eV in the ab plane and 1.12 along c, with a root mean square of 1.01.", "The resistivity times λ is 59.3 × 10⁻¹⁶ Ω m² in the ab plane and 49.8 along c, with a harmonic mean of 55.8.", "The mean plasma frequency is 0.65 eV for the majority spin and 0.77 eV for the minority spin, which add in squares. In these sums the two spins have 0.36 and 0.19 states per eV and atom, with root-mean-square velocities of 0.83 and 1.33 × 10⁵ m/s. With one relaxation time, the current's spin polarisation is 16%, in favour of the minority spin."]}, "run_times": {"this_property": ["r²SCAN single point with band energies, 5 runs (21 atoms, 504 k-points, spin-polarised): from 2.5 min (bands at 35 k-points) to 8.6 min (bands at 320 k-points) on 16 vCPUs (Intel Xeon), summing to 25 min.", "BoltzTraP2, band interpolation and Boltzmann transport, 3 runs (21 atoms, 15 bands): from 5 s (35 irreducible k-points) to 5 s (234 irreducible k-points) on 4 vCPUs (AMD EPYC), summing to 15 s.", "Together these used 6.7 vCPU-hours."]}}